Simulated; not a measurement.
{"formula": "Bi3IrO7", "space_group": "P-1", "property": "orbital make-up of the electronic states", "method": {"name": "r²SCAN, with Löwdin's projections of the states", "program": "our DFT code", "known_error": "In our tests on 61 crystals, our DFT code and VASP agreed within 0.05 eV on a centre and 1 point on a share nine times in ten, but another choice of orbitals often changes a share by 10 to 60% of itself, and typically moves a centre by 0.1 eV, or by 0.3 for an early metal's d and 0.7 for a metal's p."}, "notes": ["Our DFT code projects the states on free atoms' orbitals, made orthogonal by Löwdin's method, and our own script averages over energy, so counts and shares are approximate.", "A shell's centre is the mean energy of the middle 80% of its filled states, over all its element's atoms, and its marks are the means around their 10% and 90% points. Its count includes its share of the bonds, so a formally empty shell has one too.", "What a shell has below the lowest energy that is counted, as in the 2s bands of N, O and F, is left out, so its count can be short.", "Energies are from the Fermi level, and states are counted down to −12 eV, or −17 for Bi 6s. A shell may have gaps between its marks, so its centre is a mean and needn't be a level. Weight in a distant band can pull a mark far out, and the centre too.", "Densities of states are of both spins, and are converged to about 5%, except beside narrow peaks and in dips. Those at the Fermi level are averaged over about 0.1 eV, so beside a steep edge they take in its tail.", "The rest of the states lies in shells that aren't named, such as most elements' outer s, or in no orbital, as between the atoms. Most metals' empty p shells aren't projected on, so their neighbours' counts and shares take in part of that weight.", "These states are calculated without spin–orbit coupling, which would split Bi 6p and Ir 5d.", "The remaining notes are on the crystal's structure and ground state.", "The ground state's band edges weren't searched for again with spin–orbit coupling, so its gap with that may be too wide. The ground state's two gaps alone don't show whether spin–orbit coupling has inverted the bands.", "Without a U, r²SCAN can turn an insulating oxide or halide with moments into a metal.", "The magnetic orders were compared without spin–orbit coupling, which is strong on Ir, and can change which is lowest.", "r²SCAN can give a metal moments that are too large, or that the real one lacks, and can choose the wrong order."], "caution": "The crystal's structure or ground state is in some doubt; see the notes after the results.", "structure": {"cell": {"a": 6.477, "b": 7.038, "c": 7.475, "alpha": 74.51, "beta": 89.76, "gamma": 76.76}, "sites": [["Bi", "2i", 0.2409, 0.5589, 0.3595], ["Bi", "2i", 0.2655, 0.5009, 0.873], ["Bi", "2i", 0.4729, 0.0064, 0.2543], ["Ir", "1a", 0, 0, 0], ["Ir", "1b", 0, 0, 0.5], ["O", "2i", 0.0941, 0.923, 0.2691], ["O", "2i", 0.116, 0.7062, 0.6064], ["O", "2i", 0.1256, 0.7059, 0.0434], ["O", "2i", 0.2748, 0.0586, 0.9531], ["O", "2i", 0.2777, 0.0552, 0.5161], ["O", "2i", 0.4691, 0.3621, 0.175], ["O", "2i", 0.4762, 0.3376, 0.652]], "relaxed_in": "r²SCAN", "starting_structure": "a guess, made by putting other elements into another crystal's structure, and relaxing or resizing it with learned potentials"}, "values": {"filled_shells": {"Bi 6s": {"electrons_per_atom": 1.7, "centre_eV": -9.05, "lower_mark_eV": -10.9, "upper_mark_eV": -1.8}, "Bi 6p": {"electrons_per_atom": 1.3, "centre_eV": -4.45, "lower_mark_eV": -6.7, "upper_mark_eV": -1.6}, "Ir 5d": {"electrons_per_atom": 6.4, "centre_eV": -4.02, "lower_mark_eV": -7.2, "upper_mark_eV": -0.4}, "O 2p": {"electrons_per_atom": 4.9, "centre_eV": -3.75, "lower_mark_eV": -7.1, "upper_mark_eV": -1.5}}, "states_at_the_fermi_level_per_eV_per_atom": 0.099, "mean_states_per_eV_per_atom_in_ranges_from_the_fermi_level": {"−1.5 to 0 eV": 0.35, "−0.3 to 0 eV": 0.35, "0 to 0.3 eV": 0.1, "0 to 1.5 eV": 0.12}, "shares_at_the_fermi_level_percent": {"O 2p": 46, "Ir 5d": 40, "Bi 6p": 7, "Bi 6s": 6, "the rest": 2}, "states_at_the_fermi_level_per_eV_per_atom_of_its_element": {"Bi 6s": 0.022, "Bi 6p": 0.024, "Ir 5d": 0.43, "O 2p": 0.071}}, "ground_state": {"method": "r²SCAN", "program": "our DFT code", "energy_above_hull_meV_per_atom": 0, "magnetic_order": "antiferromagnetic"}, "notes_on_the_results": {"notes": ["Within 1.5 eV of the Fermi level the density of states, per eV and atom and averaged over about 0.1 eV, is highest (0.54) at the lower end of that range. Within 1.5 eV of the Fermi level it is lowest (0.000) at the upper end of that range.", "The remaining notes are on the crystal's structure and ground state.", "Learned potentials relaxed some other structures of this formula and put them higher, and DFT didn't calculate them, so one may still be lower."]}, "run_times": {"this_property": ["Our DFT code, r²SCAN single point with density of states (44 atoms, 90 k-points, 540-point k-mesh for the density of states, spin-polarised): 7.6 min on 16 vCPUs (AMD EPYC)."]}}